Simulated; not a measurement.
{"series": "Pairs of In on a site of Si with a defect on a site of Si in silicon, at the charge +1", "what_changes": "the partner", "about": "These values are gathered from the members' own records, and the series may have further members that aren't given here. A pair of members is compared in the methods that have both. The methods disagree on it if two put it in opposite orders, each by more than any stated margin, and it's otherwise too close to tell if one is within that margin. Signs are counted likewise. A percentage is null where the mean size is within the margin. Agreement between methods doesn't show that they're right.", "quantities": [{"quantity": "the relaxation volume with the Fermi level tied to the conduction band's edge, in Å³", "methods_and_checks": ["Plane-wave PAW DFT, from supercells' stresses, with each method on its own lattice. Against measurements, and as a share of their mean size, HSE06 missed the volumes of 12 dopants in Si, Ge, GaAs and diamond by 20% on average, the pressure shifts of 16 levels in Si, Ge, GaAs and InP by 19%, and the traceless dipoles of 6 defects in Si and diamond by 26%, with every clear sign right. Most of those levels' shifts are largely the band's own. No other host was checked, and so no oxide or nitride."], "members": [{"member": "Au on a site of Si", "HSE06": 11.5, "DD-r²SCAN": 11.2, "r²SCAN": 11.2}, {"member": "Pt on a site of Si", "HSE06": 7.5, "DD-r²SCAN": 7.4, "r²SCAN": 7.5}, {"member": "S on a site of Si", "HSE06": 7.7, "DD-r²SCAN": 7.8, "r²SCAN": 7.9}, {"member": "Se on a site of Si", "HSE06": 13.2, "DD-r²SCAN": 13.2, "r²SCAN": 13.4}, {"member": "Te on a site of Si", "HSE06": 21.1, "DD-r²SCAN": 21.3, "r²SCAN": 21.5}, {"member": "a vacancy of Si", "HSE06": -14.4, "DD-r²SCAN": -14.0, "r²SCAN": -13.9}], "agreement": {"margin": 0.7, "all methods": {"on_each_member's_sign": {"agree": 6, "disagree": 0}, "on_each_pair's_order": {"agree": 14, "disagree": 0, "too_close_to_tell": 1}}, "DD-r²SCAN against HSE06": {"on_each_member's_sign": {"agree": 6, "disagree": 0}, "on_each_pair's_order": {"agree": 14, "disagree": 0, "too_close_to_tell": 1}, "mean_difference": 0.05, "mean_absolute_difference_as_percent_of_the_mean_size": 1.5, "mean_absolute_difference_in_changes_between_members_as_percent_of_their_mean_size": 2.3}, "r²SCAN against HSE06": {"on_each_member's_sign": {"agree": 6, "disagree": 0}, "on_each_pair's_order": {"agree": 14, "disagree": 0, "too_close_to_tell": 1}, "mean_difference": 0.167, "mean_absolute_difference_as_percent_of_the_mean_size": 2.1, "mean_absolute_difference_in_changes_between_members_as_percent_of_their_mean_size": 2.6}}}]}